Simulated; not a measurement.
{"formula": "Ba5PN5", "space_group": "C2/m", "property": "magnetic ground state among collinear orders", "method": {"name": "r²SCAN", "program": "dft", "known_error": "On metals with no moment on V to Ni or in an f shell in our tests, it told rightly whether a magnet has a net moment or is an antiferromagnet in 4 of 7, gave moments to 7 of 18 that have no magnetic order, and made weak magnets' moments several times too large. Its competing phases and elements may have used one too. Put on one zero, their energies agreed within 0.13 meV per atom in nine of ten, but about one magnetic run in fifty ended in another state."}, "notes": ["The moments are spins alone, and a site's is that within a sphere whose radius is about 0.4 of its atom's shortest bond.", "A label such as N1 counts that element's sites, in the structure's order.", "The polarisation is averaged over about 0.1 eV."], "caution": "Some of these results are doubtful; see the notes after them.", "values": {"magnetic_order": "ferrimagnetic", "kind_of_order_is_decided_in_this_method": false, "net_moment_μB_per_formula_unit": 0.01, "magnetisation_T": 0.0, "site_moments_μB": {"N1": -0.11, "N3": -0.03}, "spin_polarisation_at_fermi_level_percent": 74, "list_of_orders": [{"order": "weak moments", "energy_meV_per_magnetic_atom": 0}, {"order": "no moments", "energy_meV_per_magnetic_atom": 12.0}]}, "structure": {"cell": {"a": 10.476, "b": 11.536, "c": 9.324, "beta": 110.57}, "sites": [["Ba", "4i", 0.0757, 0, 0.202], ["Ba", "4i", 0.329, 0, 0.0022], ["Ba", "4i", 0.4008, 0, 0.6352], ["Ba", "8j", 0.1763, 0.2633, 0.7614], ["P", "4g", 0, 0.2412, 0], ["N", "4i", 0.3482, 0, 0.3185], ["N", "8j", 0.054, 0.3252, 0.1559], ["N", "8j", 0.1249, 0.1523, 0.9946]], "relaxed_in": "r²SCAN", "starting_structure": "a guess, made by putting other elements into another crystal's structure, and relaxing or resizing it with learned potentials"}, "ground_state": {"method": "r²SCAN", "program": "dft", "energy_above_hull_meV_per_atom": 0}, "notes_on_the_results": {"notes": ["By their coarse meshes of k-points, the list's energies can be several meV off.", "The magnetic order is undecided, since a rougher run with opposed spins, which are slight within the atomic spheres, ended near or below parallel spins and wasn't followed up. The values are for the lowest of the other states. The sites' moments are largely cancelled by an opposed spin that is spread over the other atoms and between them. DFT often gives a metal weak moments that the real one lacks, so this one's may not be real.", "No state is clearly lower than this one, of those found from seven collinear starts. The list's distances and energies, per magnetic atom, are from rougher runs with fewer k-points, on the structure relaxed from parallel spins. With the two compared states relaxed and with the full k-points, the best other state whose large spins aren't parallel lies 9.6 meV per magnetic atom higher. One rougher run, whose opposed spins are slight within the atomic spheres, ended 3.1 meV per magnetic atom above parallel spins, and isn't counted among the other states. So their lead may be smaller. The atoms that count as magnetic here are 1/5 of the N.", "The ground state's Fermi level lies about 0.7 eV below a gap of about 0.3 eV, with 2 holes between them for every 22 atoms. The spin of the negative moments has a gap of 0.20 eV, with the Fermi level within 0.05 eV of its lower edge."]}}